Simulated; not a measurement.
{"reaction": "HfI4 + Si(OCH3)(OSiH3)3 → Hf(CH3O)I3 + SiI(OSiH3)3", "site": "Si(OCH3)(OSiH3)3 stands for a methoxy group. The surface is silica.", "what": "Exchange. It breaks Hf–I and Si–O, and makes Hf–O and Si–I.", "about": "In area-selective deposition, unwanted growth often starts at a few sites or flaws of the surface that should stay bare. This is one first reaction at such a site, of a precursor, a fragment of one, an inhibitor, a co-reactant or a by-product. The second reactant is a small molecule that stands for one site of a surface, and its other groups only cap the bonds that would go on into the solid. It's free in the gas, so it lacks the solid's stiffness, crowding and neighbouring sites, and a cap that bends round and binds can set a value or a trend. Each molecule is taken as a monomer, though some dimerise, as many of Al's do. The entropies and rates are those of two free molecules, so they don't give a chance of sticking to a surface. The reaction was listed by rule, so the same pair may react faster in another way, and its molecules may never have been made. A complex may be held by a cap, and needn't be the lowest. Formulas show which atoms were joined at the start, and no multiple bonds.", "method": {"program": "PySCF 2.15.1, in Gaussian basis sets with density fitting. Elements beyond Kr have scalar-relativistic core potentials, and lighter ones no relativity.", "search": "The learned potential OrbMol-v2 searched each molecule's shapes, conformers and spins. It sought the path from random guesses with the bonds half made, and by drawing the free molecules together, and followed each saddle down on both sides. Isomers of one complex are taken to interconvert freely.", "structures": "The lowest few forms of each molecule and the lowest path's saddles were relaxed in ωB97X-D3(BJ), in def2-TZVP with def2-SVP on C and H. So were that path's intermediates, and the reactants' complex and the deepest one where the potential binds them by over 34 kJ/mol, in one whole spin. That functional also gave the harmonic vibrations (by finite differences), the dipoles, the Mayer bond orders and the Hirshfeld charges, whose free atoms are spherical, spin-restricted Hartree–Fock ones.", "energies": "Single points on those structures in def2-TZVPD, with no counterpoise correction. ωB97M-V is the main method, and each molecule has the spin that is lowest in it. Open shells are unrestricted, and so is a singlet saddle, pair's complex or molecule with a partly filled d shell, where ωB97X-D3(BJ) finds that lower. Those states were tested for stability only in that functional, from which the others start. The d⁰ molecules of Cr, Ru and Os were tested too, unless a doubt says otherwise, but are taken as open shells only where all four functionals prefer that by 8 kJ/mol or more, since exact exchange favours it. Other singlet molecules are restricted and untested. r²SCAN has no exact exchange, and usually puts barriers too low. Spin–orbit coupling is left out, but for the levels of free O, OH and halogen atoms, which are from separate first-order PBE0 runs in our DFT code.", "CCSD(T)": "On restricted Hartree–Fock orbitals with a frozen core, in def2-TZVPP, plus MP2's change on going to def2-QZVPP. It isn't extrapolated to a complete basis. Transition metals' outer s and p shells, and the d shells of Ga to Br and In to I, are correlated in these valence bases with no counterpoise correction, which overbinds their saddles and complexes (by up to 26 kJ/mol, or 39%, in a few tests in MP2).", "thermal_terms": "Ideal gases at 1 bar, of rigid rotors with unscaled harmonic vibrations, each in one conformer. The entropy of modes under about 100 cm⁻¹ is damped by Grimme's formula. All the methods share these terms.", "rates": "Transition-state theory from the free reactants over each saddle, with Eckart's tunnelling. That is in series with their meeting, as hard spheres 5 Å across, and with the products' parting, by detailed balance with such a meeting (or for a single product, with its falling apart at kT/h). They're forward rates, in the limit of high pressure, with any complex in a steady state. An error of 10 kJ/mol changes one eightfold at 300 °C. The shared entropies' error can be tenfold too, and isn't in the spread."}, "known_errors": ["Against measurements on small molecules, ωB97M-V missed three of our five marks. Its reaction enthalpies are off by 7 kJ/mol on average (8%) in 27 cases with no transition metal, which passed, and by 20 (24%) in 14 with one, which missed. Its 16 rates of abstraction are off threefold on average, which passed. Its 12 other rates are off twentyfold, and their changes between like cases by 106%, which missed. The worst are its only two of transition metals: Ti(NMe2)4 with NH3 is ten million times too slow, for no known reason, and Fe(CO)4 with H2, which changes spin, 20,000 times too fast. Its 20 activation energies are off by 7 kJ/mol (42%), which missed. In that order CCSD(T), which lacks that Ti case, is off by 6%, 16%, elevenfold, eightfold and 21%. Four more cases have no calculated rate. Nearly all the rates are of silanes and germanes, and none is of Mo, W, Ru, Rh or Ir, nor of an exchange between centres, a silylation, an addition to an oxo or a transfer of O.", "In 47 random cases with a rate, most of them small, a separate search from other random starts gave one over ten times higher in 1 (2%), by 300,000 times, and over ten times lower in 2.", "DFT refines only the potential's lowest saddle for a stage, unless that fails. ", "No site's model was checked against a measurement on a surface. So a small difference between two sites may be chance."], "molecules": {"HfI4": {"spin": "singlet", "reacting_bonds": ["Hf–I 2.64 Å, order 1.26"], "charges_e": ["Hf +0.39"], "dipole_D": 0.0, "symmetry_number": 12}, "Si(OCH3)(OSiH3)3": {"spin": "singlet", "reacting_bonds": ["Si–O 1.62 Å, order 1.24"], "charges_e": ["Si +0.60"], "dipole_D": 1.13, "symmetry_number": 1}, "Hf(CH3O)I3": {"spin": "singlet", "reacting_bonds": ["Hf–O 1.87 Å, order 1.21"], "charges_e": ["Hf +0.52"], "dipole_D": 3.2, "symmetry_number": 3}, "SiI(OSiH3)3": {"spin": "singlet", "reacting_bonds": ["Si–I 2.43 Å, order 1.07"], "charges_e": ["Si +0.53"], "dipole_D": 0.03, "symmetry_number": 3}}, "reaction_enthalpy_at_298_K_kJ_mol": {"ωB97M-V": 11.1, "PW6B95-D3(BJ)": 16.5, "PBE0-D3(BJ)": 13.2, "r²SCAN-D4": 15.3, "CCSD(T)": 18.4, "range": "7.3 kJ/mol, 49% of their mean size", "signs": "agree"}, "of_which_zero_point_kJ_mol": -1.9, "reaction_entropy_at_298_K_J_mol_K": 11.6, "ωB97M-V_reaction_free_energy_at_1_bar_kJ_mol": {"100 °C": 6.6, "200 °C": 5.1, "300 °C": 3.5, "400 °C": 1.9}, "paths": [{"whole_spin": "singlet", "tries": 224, "path": "The lowest found. A lower one may exist.", "stages": [{"imaginary_mode_cm-1": "73i", "enthalpy_over_the_free_reactants_at_298_K_kJ_mol": {"ωB97M-V": -7.1, "PW6B95-D3(BJ)": -17.1, "PBE0-D3(BJ)": -0.2, "r²SCAN-D4": 19.5, "range": "36.6 kJ/mol, 333% of their mean size", "signs": "differ"}, "of_which_zero_point_kJ_mol": 7.4, "entropy_at_298_K_J_mol_K": -250.1, "parting": ["Hf–I 2.95 Å, order 0.59", "Si–O 1.76 Å, order 0.80"], "forming": ["Hf–O 2.17 Å, order 0.49", "Si–I 2.75 Å, order 0.56"], "other_bonds_between_the_two": ["Hf–O 2.26 Å, order 0.36"], "charge_on_the_first_reactants_atoms_e": -0.05, "structure_Å": "Hf 0.00 0.00 0.00; I -2.52 -0.38 -0.85; I 0.86 0.45 -2.79; I -0.37 0.31 2.64; I 1.14 -2.42 -0.01; C 3.19 0.74 -0.06; H 3.31 0.03 0.77; H 3.83 1.62 0.09; H 3.44 0.23 -1.01; O 1.83 1.16 -0.09; Si 1.23 2.53 -1.02; O 0.75 3.53 -2.24; Si 0.39 3.72 -3.83; H -0.90 3.07 -4.17; H 0.29 5.18 -4.05; H 1.48 3.17 -4.67; O 2.31 3.54 -0.34; Si 2.63 5.12 -0.73; H 3.15 5.22 -2.12; H 1.41 5.96 -0.59; H 3.67 5.58 0.22; O -0.25 2.23 -0.27; Si -1.65 3.17 -0.37; H -2.25 3.01 -1.71; H -2.54 2.71 0.71; H -1.21 4.57 -0.15"}], "lowest_complexes_found": [{"what": "the reactants' complex", "enthalpy_over_the_free_reactants_at_298_K_kJ_mol": {"ωB97M-V": -104.4, "PW6B95-D3(BJ)": -110.5, "PBE0-D3(BJ)": -91.4, "r²SCAN-D4": -71.2, "range": "39.3 kJ/mol, 42% of their mean size", "signs": "agree"}, "entropy_at_298_K_J_mol_K": -227.2, "parting": ["Hf–I 2.76 Å, order 1.07", "Si–O 1.66 Å, order 0.99"], "forming": ["Hf–O 2.28 Å, order 0.33", "Si–I 3.76 Å, order 0.00"], "other_bonds_between_the_two": ["Hf–O 2.33 Å, order 0.29"], "charge_on_the_first_reactants_atoms_e": -0.22}]}], "rates": {"°C": [100, 200, 300, 400], "log10_rate_constant_cm3_per_molecule_and_s": {"ωB97M-V": [-18.3, -18.2, -18.0, -17.9], "PW6B95-D3(BJ)": [-16.9, -17.1, -17.1, -17.1], "PBE0-D3(BJ)": [-19.3, -19.0, -18.7, -18.4], "r²SCAN-D4": [-22.1, -21.1, -20.5, -19.9], "range": [5.2, 4.0, 3.4, 2.8]}, "ωB97M-V_log10_chance_per_collision": [-8.6, -8.5, -8.4, -8.2], "ωB97M-V_limited_at_300_°C_by": "a saddle", "ωB97M-V_tunnelling_factor_at_the_highest_saddle": [1.0, 1.0, 1.0, 1.0]}, "doubts": ["Some of these results are doubtful; see the notes after them."], "notes_on_the_results": {"doubts": ["The highest saddle is also held by another of the model's groups (Hf–O 2.26 Å, order 0.36). Unless that is a neighbouring group of the site itself, a surface may not offer it, so the saddle may lie too low.", "Its highest saddle lies below the free reactants in electronic energy, where transition-state theory overstates the rate. No barrier was sought on the way into the complex before it."]}, "run_times": ["search over shapes, conformers and spins, with the learned potential OrbMol-v2, 4 runs (5 to 21 atoms): 14 to 102 s each on 4 vCPUs (AMD EPYC).", "ωB97X-D3(BJ) relaxations and vibrations, and single points in four functionals, in PySCF, 2 runs (5 to 9 atoms): 308 to 520 s each on 8 vCPUs (AMD EPYC).", "ωB97X-D3(BJ) relaxations and vibrations, and single points in four functionals, in PySCF, 2 runs (17 to 21 atoms): 1,228 to 1,387 s each on 16 vCPUs (AMD EPYC).", "search for a reaction's path, with the learned potential OrbMol-v2, 2 runs (26 atoms): 1,102 to 1,283 s each on 16 vCPUs (AMD EPYC).", "ωB97X-D3(BJ) saddle search and vibrations, and single points in four functionals, in PySCF (26 atoms): 6,984 s on 32 vCPUs (AMD EPYC).", "ωB97X-D3(BJ) relaxation of a complex, its vibrations, and single points in four functionals, in PySCF (26 atoms): 11,401 s on 32 vCPUs (Intel Xeon).", "CCSD(T) in a triple-zeta basis, and MP2 in that and a quadruple-zeta one, in PySCF, 2 runs (5 to 9 atoms): 1,367 to 1,728 s each on 16 vCPUs (AMD EPYC, Intel Xeon).", "CCSD(T) in a triple-zeta basis, and MP2 in that and a quadruple-zeta one, in PySCF, 2 runs (17 to 21 atoms): 3,298 to 4,379 s each on 32 vCPUs (AMD EPYC)."]}